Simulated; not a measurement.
{"property": "ideal shear strength", "host": "GaP", "host_structure": "zinc-blende", "load": "shear on (1 1 1) along [1 1 -2]", "series": ["Ideal strengths of zinc-blende GaP", "The ideal strength of zinc-blende crystals in shear on (1 1 1) along [1 1 -2]"], "definition": "The crystal's (1 1 1) planes, whose normal is z, are sheared evenly towards [1 1 -2], which is x, with its atoms and the other five stresses relaxed. The ideal strength is the first peak of the true stress against the engineering strain, along a path that keeps the cell's periodicity and the symmetry that the load leaves. It is an upper bound for a crystal with no defects, and real ones usually fail far below it.", "method": "r²SCAN, PBEsol and RPBE each relaxed the crystal and followed its own path, in VASP 6.6.1 (a patched build), in a cell of 2 atoms with 5,832 k-points and Gaussian smearing of 0.1 eV. All values are from plane waves to 600 eV and the PAW datasets Ga_h and P_h. Stresses were corrected for the basis's Pulay stress. An optimiser of ours relaxed whatever the load's symmetry leaves free, until what was left should change the stress by about 1% or 0.02 GPa, though a point, even the peak, can be some 6% high where the crystal is about to give way. The highest point was then nudged, within that symmetry, and relaxed again more tightly. A fall of under 2% or 0.03 GPa isn't counted as a peak. The peak is the highest calculated point, so its strain can be off by half a step, and its stress can be about 2% low. HSE06 is a single point at r²SCAN's peak, on 125 k-points. Its stress is the slope of its energy along that path, with r²SCAN's change to the finer mesh added, so it only estimates its own peak. The runs had no spin, and at the highest stress a start from parallel moments found no lower state. r²SCAN's path was tested near its highest stress, and further back if it was unstable there. The test took the phonons by finite displacements (Phonopy), at the 16 wavevectors of a supercell of 32 atoms with 64 k-points, and long waves in every direction from the elastic constants under that stress. It misses instabilities at other wavevectors, and any that has healed by that strain. Wavevectors are in the conventional cell's reciprocal vectors. Gaps are those on the k-mesh. There is no spin–orbit coupling, zero-point motion or temperature.", "known_errors": "On the cases calculated so far, the main method missed its check against published measurements, most of them taken from abstracts or at second hand: a crystal's lowest limit in shear differed from the stress at an indenter's first pop-in by 38% (1.9 GPa) at the median of 22 crystals, and was the higher in 12, and the order was right in 83% of the pairs whose measurements differ by over 30%. In a sample of cases, a finer k-mesh with less smearing moved most peaks by under 1%, but several metals' by up to 7%. Where a curve pauses, the mesh can also decide whether that pause counts as the first peak, and so change the value severalfold. Single points in a second code, our DFT code, on the same structures gave most peak stresses within 2%, and all over 1 GPa within 6%. Where PBEsol's peak was estimated in the same way as HSE06's, as a test, it missed that functional's own by 1% at the median, but by over 10% in a few cases.", "doubts": ["Some of these results are doubtful; see the notes after them."], "peak_stress_GPa": {"r2SCAN": 8.34, "PBEsol": 6.62, "RPBE": 7.1, "HSE06": 9.18}, "agreement": "The methods span 2.56 GPa, or 33% of their mean size.", "strain_at_the_peak_percent": {"r2SCAN": 42.0, "PBEsol": 31.5, "RPBE": 35.0}, "how_the_path_ends": {"r2SCAN, PBEsol and RPBE": "The stress passes through a smooth peak."}, "earlier_instability": "In r²SCAN no tested phonon or long wave is clearly unstable at a strain of 31.5%, where the stress is 97% of its highest.", "peak_stress_over_modulus_under_this_load_r2SCAN": 0.175, "unstrained_crystal": {"space_group": "F-43m (216)", "conventional_cell_to_which_the_indices_refer": {"r2SCAN": {"a_ang": 5.452}, "PBEsol": {"a_ang": 5.441}, "RPBE": {"a_ang": 5.555}}, "modulus_under_this_load_from_the_elastic_constants_r2SCAN_GPa": 48, "the_same_from_a_parabola_through_the_path's_first_three_points_r2SCAN_GPa": 48, "structure_r2SCAN": {"cell_ang": [[-1.113, 1.928, 3.148], [-1.113, -1.928, 3.148], [2.226, 0.0, 3.148]], "atoms_ang": ["Ga 0.000 0.000 0.000", "P 0.000 0.000 2.361"]}}, "path_r2SCAN": {"columns": ["strain_percent", "stress_GPa", "energy_meV_per_atom", "volume_change_percent", "strain_along_z_percent", "the_Ga–P_bond_that_stretches_most_ang", "gap_eV"], "rows": ["0.0 | 0.0 | 0.0 | 0.0 | 0.0 | 2.361 | 1.85", "1.4 | 0.66 | 0.6 | 0.0 | 0.0 | 2.361 | 1.74", "3.5 | 1.59 | 3.6 | 0.0 | 0.0 | 2.362 | 1.55", "7.0 | 3.01 | 13.9 | -0.1 | 0.1 | 2.366 | 1.23", "10.5 | 4.24 | 30.2 | -0.2 | 0.1 | 2.371 | 0.92", "14.0 | 5.3 | 51.8 | -0.3 | 0.1 | 2.378 | 0.63", "17.5 | 6.18 | 77.9 | -0.6 | 0.2 | 2.387 | 0.35", "21.0 | 6.9 | 107.8 | -0.9 | 0.1 | 2.397 | 0.09", "24.5 | 7.47 | 140.9 | -1.3 | 0.0 | 2.408 | 0.0", "28.0 | 7.86 | 176.3 | -1.8 | -0.2 | 2.419 | 0.0", "31.5 | 8.08 | 213.2 | -2.4 | -0.4 | 2.429 | 0.0", "35.0 | 8.23 | 251.1 | -3.2 | -0.8 | 2.439 | 0.0", "38.5 | 8.32 | 289.6 | -3.9 | -1.2 | 2.45 | 0.0", "42.0 | 8.34 | 328.2 | -4.8 | -1.7 | 2.461 | 0.0", "45.5 | 8.26 | 366.7 | -5.8 | -2.2 | 2.472 | 0.0", "49.0 | 8.2 | 403.6 | -6.8 | -2.6 | 2.482 | 0.0", "52.5 | 7.9 | 439.2 | -7.9 | -3.1 | 2.493 | 0.0"]}, "tests_of_stability_r2SCAN": {"columns": ["strain_percent", "lowest_phonon", "stiffness_of_the_softest_long_wave_GPa"], "rows": ["31.5 | 2.28 THz at q = (0, 0.5, -0.5) | 6.2"]}, "path_PBEsol_strain_percent_and_stress_GPa": "0.0 0.0; 1.4 0.6; 3.5 1.45; 7.0 2.73; 10.5 3.84; 14.0 4.77; 17.5 5.53; 21.0 6.09; 24.5 6.41; 28.0 6.55; 31.5 6.62; 35.0 6.57; 38.5 6.43", "path_RPBE_strain_percent_and_stress_GPa": "0.0 0.0; 1.4 0.57; 3.5 1.39; 7.0 2.63; 10.5 3.71; 14.0 4.65; 17.5 5.42; 21.0 6.04; 24.5 6.54; 28.0 6.87; 31.5 7.03; 35.0 7.1; 38.5 7.06; 42.0 6.95; 45.5 6.81", "at_the_highest_stress_r2SCAN": {"space_group": "Cm (8)", "stresses_xx_yy_zz_yz_xz_xy_GPa_tension_positive": [0.0, -0.02, 0.01, 0.0, 8.34, 0.0], "bonds_in_the_cell_with_their_lengths_unstrained_and_here_ang": ["2 Ga–P: 2.36 to 2.46", "2 Ga–P: 2.36 to 2.35"], "structure": {"cell_ang": [[0.298, 2.028, 3.095], [0.298, -2.028, 3.095], [3.37, 0.0, 3.095]], "atoms_ang": ["Ga -0.043 0.000 0.055", "P 1.035 0.000 2.267"]}}, "gaps_there_on_HSE06's_mesh_eV": {"HSE06": 0.0, "r2SCAN": 0.0}, "notes_on_the_results": {"doubts": ["The peak is far out, so a distortion that the path forbids may well set in much earlier."]}, "run_times": ["r²SCAN relaxation of the crystal, in VASP (2 atoms): 172 s on 16 vCPUs (AMD EPYC).", "r²SCAN relaxations along the path, in VASP, 4 runs (2 atoms): 955 to 1,534 s each on 16 vCPUs (AMD EPYC, Intel Xeon).", "r²SCAN single point at the peak, and a trial of moments, in VASP (2 atoms): 624 s on 16 vCPUs (AMD EPYC).", "HSE06 single point at the peak, in VASP (2 atoms): 143 s on 32 vCPUs (Intel Xeon).", "r²SCAN single point at the peak, in VASP (2 atoms): 24 s on 16 vCPUs (AMD EPYC).", "r²SCAN phonons and stiffness of the unstrained crystal, in VASP (32 atoms): 3,391 s on 32 vCPUs (AMD EPYC).", "r²SCAN phonons and stiffness of the strained crystal, in VASP (32 atoms): 8,313 s on 32 vCPUs (AMD EPYC).", "PBEsol relaxation of the crystal, in VASP (2 atoms): 17 s on 16 vCPUs (AMD EPYC).", "PBEsol relaxations along the path, in VASP (2 atoms): 1,052 s on 16 vCPUs (AMD EPYC).", "RPBE relaxation of the crystal, in VASP (2 atoms): 32 s on 16 vCPUs (AMD EPYC).", "RPBE relaxations along the path, in VASP, 2 runs (2 atoms): 314 to 1,239 s each on 16 vCPUs (Intel Xeon)."]}